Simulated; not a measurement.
{"formula": "FrRa2Nb3O10", "space_group": "P4/mmm", "property": "band gap", "method": {"name": "HSE06, without phonons or spin–orbit coupling, but for the values that name the coupling", "program": "dft", "known_error": "In our tests on 25 oxides of early transition metals to which it gave 2 to 4 eV, HSE06 missed the measured gap, mostly an edge of absorption, by 0.4 eV on average, and was usually too wide."}, "notes": ["The change that spin–orbit coupling makes to the gap is from HSE06 made self-consistent with it.", "The remaining notes are on the crystal's structure and ground state.", "Nearly all the compounds of Fr and Ra from which the hull is built are copies of like elements' compounds, so a missing competing phase is likelier than usual."], "values": {"band_gap_eV": 2.87, "gap_type": "indirect", "valence_top_at": "A", "conduction_bottom_at": "Z", "least_direct_gap_eV": 3.2, "least_direct_gap_at": "Γ", "band_gap_with_spin_orbit_eV": 2.74, "least_direct_gap_with_spin_orbit_eV": 2.98}, "structure": {"cell": {"a": 3.99, "c": 16.306}, "sites": [["Fr", "1a", 0, 0, 0], ["Ra", "2g", 0, 0, 0.3567], ["Nb", "1d", 0.5, 0.5, 0.5], ["Nb", "2h", 0.5, 0.5, 0.2058], ["O", "2e", 0, 0.5, 0.5], ["O", "2h", 0.5, 0.5, 0.0986], ["O", "2h", 0.5, 0.5, 0.3792], ["O", "4i", 0, 0.5, 0.2302]], "relaxed_in": "r²SCAN", "starting_structure": "a guess, made by putting other elements into another crystal's structure, with its cell estimated from like compounds, by learned potentials and a fit to DFT's volumes"}, "ground_state": {"method": "r²SCAN", "program": "dft", "energy_above_hull_meV_per_atom": 7, "band_gap_eV": 1.96, "band_gap_with_spin_orbit_eV": 1.85, "magnetic_order": "none"}, "run_times": {"this_property": ["HSE06 single point with band energies (16 atoms, 36 k-points, bands at 4 k-points): 23 s on 32 vCPUs (Intel Xeon).", "HSE06 single point with band energies (16 atoms, 25 k-points, bands at 3 k-points): 12 s on 16 vCPUs (AMD EPYC).", "HSE06+SOC single point with band energies (16 atoms, 25 k-points, bands at 3 k-points): 23 min on 32 vCPUs (Intel Xeon).", "Together these used 12 vCPU-hours."]}}